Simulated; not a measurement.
{"formula": "Sr3As14", "space_group": "P2_1/c", "property": "Bader charges", "method": {"name": "r²SCAN+rVV10, with Bader's analysis of the density", "program": "our DFT code", "known_error": "In our tests on over 100 crystals, our DFT code's and VASP's mean charges of an element differed by 0.01 e in the median, and by about 0.3 e at most, in perchlorates, where our DFT code's match a calculation with all the electrons."}, "notes": ["Sites are numbered by element in the order of the structure's list, and are given only where an element's atoms differ by 0.05 e or more.", "A Bader charge is not an oxidation state: in a salt it's usually smaller, and in an alloy it also counts how the atoms share the space.", "Our own script averages the atoms' charges, and gives any maximum of the density on a bond between two like atoms of a non-metal or metalloid to those atoms.", "The remaining notes are on the crystal's structure and ground state.", "The gap in r²SCAN+rVV10 is typically 20 to 30% too narrow, by our tests."], "values": {"mean_charges_e": {"Sr": 1.5, "As": -0.32}, "charges_of_unlike_sites_e": {"As1": -0.1, "As2": -0.59, "As3": -0.19, "As4": -0.25, "As5": -0.12, "As6": -0.45, "As7": -0.55}, "mean_basin_volumes_Å3": {"Sr": 20.8, "As": 27.2}}, "structure": {"cell": {"a": 6.688, "b": 13.432, "c": 11.88, "beta": 123.93}, "sites": [["Sr", "2a", 0, 0, 0], ["Sr", "4e", 0.1994, 0.1627, 0.3796], ["As", "4e", 0.0228, 0.1418, 0.6368], ["As", "4e", 0.2509, 0.2222, 0.1298], ["As", "4e", 0.2725, 0.5097, 0.1859], ["As", "4e", 0.3002, 0.0773, 0.8757], ["As", "4e", 0.342, 0.7136, 0.7209], ["As", "4e", 0.3518, 0.6809, 0.5223], ["As", "4e", 0.4008, 0.5504, 0.8263]], "relaxed_in": "r²SCAN+rVV10", "starting_structure": "a guess, made by putting other elements into another crystal's structure, and relaxing or resizing it with learned potentials"}, "ground_state": {"method": "r²SCAN+rVV10", "program": "our DFT code", "energy_above_hull_meV_per_atom": 24, "magnetic_order": "none"}, "run_times": {"this_property": ["Our DFT code, r²SCAN+rVV10 single point with Bader charges (34 atoms, 48 k-points): 61 s on 16 vCPUs (Intel Xeon)."]}}